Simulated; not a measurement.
{"reaction": "IrCp(CO) + GeH4 → IrH(GeH3)Cp(CO)", "what": "Oxidative addition in the gas: the metal inserts into the Ge–H bond of GeH4.", "abbreviations": {"Cp": "cyclopentadienyl, C5H5"}, "about": "One reaction of two uncharged molecules in the gas. The first is a precursor for atomic layer or chemical vapour deposition, a fragment of one or the product of its earlier exchanges, and the other a co-reactant, etchant, by-product or radical that it may meet. Such reactions run where doses overlap, and are only analogues of those on a surface. The reaction was listed by rule, so the same pair may react faster in another way, and its molecules may never have been made. Each is taken as a monomer, though some, such as BH3 and many of Al's, dimerise. Formulas show which atoms are joined, and no multiple bonds.", "method": {"program": "PySCF 2.15.1, in Gaussian basis sets with density fitting. Elements beyond Kr have scalar-relativistic core potentials, and lighter ones no relativity.", "search": "The learned potential OrbMol-v2 searched each molecule's shapes, conformers and spins. It sought the path from random guesses with the bonds half made, and by drawing the free molecules together, and followed each saddle down on both sides. Isomers of one complex are taken to interconvert freely.", "structures": "The lowest few forms of each molecule and the lowest path's saddles were relaxed in ωB97X-D3(BJ), in def2-TZVP with def2-SVP on C and H. So were that path's intermediates, and the reactants' complex and the deepest one where the potential binds them by over 34 kJ/mol, in one whole spin. That functional also gave the harmonic vibrations (by finite differences), the dipoles, the Mayer bond orders and the Hirshfeld charges, whose free atoms are spherical, spin-restricted Hartree–Fock ones.", "energies": "Single points on those structures in def2-TZVPD, with no counterpoise correction. ωB97M-V is the main method, and each molecule has the spin that is lowest in it. Open shells are unrestricted, and so is a singlet saddle, pair's complex or molecule with a partly filled d shell, where ωB97X-D3(BJ) finds that lower. Those states were tested for stability only in that functional, from which the others start. The d⁰ molecules of Cr, Ru and Os were tested too, unless a doubt says otherwise, but are taken as open shells only where all four functionals prefer that by 8 kJ/mol or more, since exact exchange favours it. Other singlet molecules are restricted and untested. r²SCAN has no exact exchange, and usually puts barriers too low. Spin–orbit coupling is left out, but for the levels of free O, OH and halogen atoms, which are from separate first-order PBE0 runs in our DFT code.", "CCSD(T)": "On restricted Hartree–Fock orbitals with a frozen core, in def2-TZVPP, plus MP2's change on going to def2-QZVPP. It isn't extrapolated to a complete basis. Transition metals' outer s and p shells, and the d shells of Ga to Br and In to I, are correlated in these valence bases with no counterpoise correction, which overbinds their saddles and complexes (by up to 26 kJ/mol, or 39%, in a few tests in MP2).", "thermal_terms": "Ideal gases at 1 bar, of rigid rotors with unscaled harmonic vibrations, each in one conformer. The entropy of modes under about 100 cm⁻¹ is damped by Grimme's formula. All the methods share these terms.", "rates": "Transition-state theory from the free reactants over each saddle, with Eckart's tunnelling. That is in series with their meeting, as hard spheres 5 Å across, and with the products' parting, by detailed balance with such a meeting (or for a single product, with its falling apart at kT/h). They're forward rates, in the limit of high pressure, with any complex in a steady state. An error of 10 kJ/mol changes one eightfold at 300 °C. The shared entropies' error can be tenfold too, and isn't in the spread."}, "known_errors": ["Against measurements on small molecules, ωB97M-V missed three of our five marks. Its reaction enthalpies are off by 7 kJ/mol on average (8%) in 27 cases with no transition metal, which passed, and by 20 (24%) in 14 with one, which missed. Its 16 rates of abstraction are off threefold on average, which passed. Its 12 other rates are off twentyfold, and their changes between like cases by 106%, which missed. The worst are its only two of transition metals: Ti(NMe2)4 with NH3 is ten million times too slow, for no known reason, and Fe(CO)4 with H2, which changes spin, 20,000 times too fast. Its 20 activation energies are off by 7 kJ/mol (42%), which missed. In that order CCSD(T), which lacks that Ti case, is off by 6%, 16%, elevenfold, eightfold and 21%. Four more cases have no calculated rate. Nearly all the rates are of silanes and germanes, and none is of Mo, W, Ru, Rh or Ir, nor of an exchange between centres, a silylation, an addition to an oxo or a transfer of O.", "In 47 random cases with a rate, most of them small, a separate search from other random starts gave one over ten times higher in 1 (2%), by 300,000 times, and over ten times lower in 2.", "DFT refines only the potential's lowest saddle for a stage, unless that fails. "], "molecules": {"IrCp(CO)": {"spin": "triplet", "other_spins_over_it_kJ_mol": {"singlet, as one determinant that mixes spins (⟨S²⟩ is 0.56 in ωB97M-V), so the pure spin's gap can be twice this": {"ωB97M-V": 9.7, "PW6B95-D3(BJ)": 6.1, "PBE0-D3(BJ)": 8.6, "r²SCAN-D4": 11.7}}, "charges_e": ["Ir +0.03"], "dipole_D": 2.92, "symmetry_number": 1}, "GeH4": {"spin": "singlet", "reacting_bonds": ["Ge–H 1.53 Å, order 0.96"], "charges_e": ["Ge +0.24"], "dipole_D": 0.0, "symmetry_number": 12}, "IrH(GeH3)Cp(CO)": {"spin": "singlet", "reacting_bonds": ["Ir–Ge 2.42 Å, order 0.87", "Ir–H 1.58 Å, order 0.84"], "charges_e": ["Ir +0.05"], "dipole_D": 4.03, "symmetry_number": 1}}, "the_parted_bond_in_the_product": "Ge–H 2.60 Å, order 0.07", "reaction_enthalpy_at_298_K_kJ_mol": {"ωB97M-V": -289.4, "PW6B95-D3(BJ)": -281.4, "PBE0-D3(BJ)": -291.1, "r²SCAN-D4": -282.2, "CCSD(T)": -307.6, "range": "26.2 kJ/mol, 9% of their mean size", "signs": "agree"}, "of_which_zero_point_kJ_mol": 10.7, "reaction_entropy_at_298_K_J_mol_K": -157.7, "ωB97M-V_reaction_free_energy_at_1_bar_kJ_mol": {"100 °C": -230.1, "200 °C": -213.7, "300 °C": -197.4, "400 °C": -181.2}, "paths": [{"whole_spin": "singlet", "tries": 72, "path": "The lowest found. A lower one may exist.", "stages": [{"no_barrier": "On the potential the free reactants can fall together into the product with no barrier. ωB97X-D3(BJ) single points at 24 places on that approach, from +11 to -329 kJ/mol over those molecules in their lowest spins, show none over 4 kJ/mol, though one between two of them wouldn't show, and that functional and basis tend to bind more than ωB97M-V does."}]}, {"whole_spin": "triplet", "tries": 168, "path": "The lowest found. A lower one may exist.", "stages": [{"saddle_between": "the reactants' complex and the product, by descents in DFT", "imaginary_mode_cm-1": "114i", "enthalpy_over_the_free_reactants_at_298_K_kJ_mol": {"ωB97M-V": 10.0, "PW6B95-D3(BJ)": 6.9, "PBE0-D3(BJ)": 0.4, "r²SCAN-D4": -1.0, "range": "11.0 kJ/mol, of values near zero", "signs": "too near zero to tell"}, "of_which_zero_point_kJ_mol": -0.5, "entropy_at_298_K_J_mol_K": -136.0, "parting": ["Ge–H 1.66 Å, order 0.67"], "forming": ["Ir–Ge 2.74 Å, order 0.35", "Ir–H 1.80 Å, order 0.32"], "charge_on_the_first_reactants_atoms_e": -0.01, "spin_on_them": 1.8, "structure_Å": "Ir 0.00 0.00 0.00; C 0.92 1.00 1.88; H 0.71 0.62 2.88; C 0.31 2.16 1.27; H -0.50 2.74 1.70; C 0.93 2.38 0.03; H 0.65 3.14 -0.70; C 1.88 1.32 -0.19; H 2.56 1.24 -1.04; C 1.95 0.54 1.01; H 2.66 -0.26 1.21; C -1.23 0.04 -1.42; O -1.93 0.07 -2.33; Ge 1.23 -2.20 -1.08; H 2.60 -1.53 -1.24; H 1.50 -3.66 -0.64; H 0.34 -1.75 0.25; H 0.47 -2.26 -2.40"}]}], "rates": {"whole_spin": "singlet", "no_saddle": "The methods enter only by the reaction's free energy, so their agreement says nothing of the rate's error.", "°C": [100, 200, 300, 400], "log10_rate_constant_cm3_per_molecule_and_s": {"hard spheres": [-9.5, -9.5, -9.5, -9.4]}, "ωB97M-V_log10_chance_per_collision": [0.0, 0.0, 0.0, 0.0], "ωB97M-V_limited_at_300_°C_by": "the reactants' meeting, so this is only a ceiling, and the need to line up can make the real rate far lower"}, "doubts": ["A single product has to lose its energy in collisions, so at a reactor's low pressure the rate can be far lower, or the product may fall apart in another way.", "An open 5d shell has strong spin–orbit coupling, which is left out, and can move these energies by tens of kJ/mol.", "Some of these results are doubtful; see the notes after them."], "notes_on_the_results": {"doubts": ["The rate is the singlet path's, which the reactants in their lowest spins can reach only by a change of spin. That crossing wasn't calculated, and can make it far slower.", "The triplet path, which the reactants enter with no crossing, gives a log10 rate constant of -14.3 at 300 °C in ωB97M-V, which is what would remain if they never crossed on the way in."]}, "run_times": ["search over shapes, conformers and spins, with the learned potential OrbMol-v2, 3 runs (5 to 18 atoms): 10 to 88 s each on 4 vCPUs (Intel Xeon).", "ωB97X-D3(BJ) relaxations and vibrations, and single points in four functionals, in PySCF, 2 runs (13 to 18 atoms): 1,876 to 1,896 s each on 8 vCPUs (AMD EPYC, Intel Xeon).", "ωB97X-D3(BJ) relaxations and vibrations, and single points in four functionals, in PySCF (5 atoms): 24 s on 4 vCPUs (AMD EPYC).", "search for a reaction's path, with the learned potential OrbMol-v2, 3 runs (18 atoms): 572 to 794 s each on 16 vCPUs (AMD EPYC).", "ωB97X-D3(BJ) single points along a path, in PySCF (18 atoms): 1,785 s on 8 vCPUs (AMD EPYC).", "ωB97X-D3(BJ) saddle search and vibrations, and single points in four functionals, in PySCF (18 atoms): 5,189 s on 8 vCPUs (AMD EPYC).", "CCSD(T) in a triple-zeta basis, and MP2 in that and a quadruple-zeta one, in PySCF, 2 runs (13 to 18 atoms): 6,821 to 7,617 s each on 32 vCPUs (AMD EPYC).", "CCSD(T) in a triple-zeta basis, and MP2 in that and a quadruple-zeta one, in PySCF (5 atoms): 44 s on 4 vCPUs (AMD EPYC)."]}